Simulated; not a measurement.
{"series": "Reactions with SiH(CH3)3 in the gas: exchange of ligands, by its Si–H, at a precursor's I", "what_changes": "the precursor, which may be a fragment of one or the product of its earlier exchanges, and may never have been made", "about": "These values are gathered from the members' own records, and the series may have further members that aren't given here. A pair of members is compared in the methods that have both. The methods disagree on it if two put it in opposite orders, each by more than any stated margin, and it's otherwise too close to tell if one is within that margin. Signs are counted likewise. A percentage is null where the mean size is within the margin. Agreement between methods doesn't show that they're right.", "quantities": [{"quantity": "the reaction's enthalpy at 298 K, in kJ/mol", "methods_and_checks": ["Single points in def2-TZVPD in PySCF, on ωB97X-D3(BJ) structures (or in a few cases ωB97X-V's) that the learned potential OrbMol-v2 proposed, with harmonic thermal terms. Each is one reaction of free molecules in the gas, which was listed by rule, and the pair may react faster in another way. Against measurements on small molecules, ωB97M-V missed three of our five marks. Its reaction enthalpies are off by 7 kJ/mol on average (8%) in 27 cases with no transition metal, which passed, and by 20 (24%) in 14 with one, which missed. Its 16 rates of abstraction are off threefold on average, which passed. Its 12 other rates are off twentyfold, and their changes between like cases by 106%, which missed. The worst are its only two of transition metals: Ti(NMe2)4 with NH3 is ten million times too slow, for no known reason, and Fe(CO)4 with H2, which changes spin, 20,000 times too fast. Its 20 activation energies are off by 7 kJ/mol (42%), which missed. In that order CCSD(T), which lacks that Ti case, is off by 6%, 16%, elevenfold, eightfold and 21%. Four more cases have no calculated rate. Nearly all the rates are of silanes and germanes, and none is of Mo, W, Ru, Rh or Ir, nor of an exchange between centres, a silylation, an addition to an oxo or a transfer of O."], "members": [{"member": "CuI + SiH(CH3)3 → CuH + SiI(CH3)3", "ωB97M-V": 63.1, "PW6B95-D3(BJ)": 66.4, "PBE0-D3(BJ)": 60.7, "r²SCAN-D4": 54.2}, {"member": "HfI4 + SiH(CH3)3 → HfHI3 + SiI(CH3)3", "ωB97M-V": 83.8, "PW6B95-D3(BJ)": 96.0, "PBE0-D3(BJ)": 90.7, "r²SCAN-D4": 93.0}, {"member": "MoI4 + SiH(CH3)3 → MoHI3 + SiI(CH3)3 (MoI4 as a triplet) (MoHI3 as a triplet)", "ωB97M-V": 18.2, "PW6B95-D3(BJ)": 39.3, "PBE0-D3(BJ)": 30.5, "r²SCAN-D4": 34.2}, {"member": "MoO2I2 + SiH(CH3)3 → MoH(O)2I + SiI(CH3)3", "ωB97M-V": 23.7, "PW6B95-D3(BJ)": 39.4, "PBE0-D3(BJ)": 35.0, "r²SCAN-D4": 43.0}, {"member": "NbI5 + SiH(CH3)3 → NbHI4 + SiI(CH3)3", "ωB97M-V": -31.9, "PW6B95-D3(BJ)": -6.3, "PBE0-D3(BJ)": -17.8, "r²SCAN-D4": -14.6}, {"member": "SiH2I2 + SiH(CH3)3 → SiH3I + SiI(CH3)3", "note": "Its own record has doubts.", "ωB97M-V": -24.5, "PW6B95-D3(BJ)": -20.8, "PBE0-D3(BJ)": -22.7, "r²SCAN-D4": -22.3}, {"member": "TaI5 + SiH(CH3)3 → TaHI4 + SiI(CH3)3", "ωB97M-V": -12.2, "PW6B95-D3(BJ)": 7.3, "PBE0-D3(BJ)": -3.5, "r²SCAN-D4": -3.6}, {"member": "TiI4 + SiH(CH3)3 → TiHI3 + SiI(CH3)3", "note": "Its own record has doubts.", "ωB97M-V": 55.2, "PBE0-D3(BJ)": 73.1, "r²SCAN-D4": 81.9}], "agreement": {"margin": 4.0, "all methods": {"on_each_member's_sign": {"agree": 7, "disagree": 1}, "on_each_pair's_order": {"agree": 25, "disagree": 2, "too_close_to_tell": 1}}, "PBE0-D3(BJ) against ωB97M-V": {"on_each_member's_sign": {"agree": 7, "disagree": 0, "too_close_to_tell": 1}, "on_each_pair's_order": {"agree": 26, "disagree": 2}, "mean_difference": 8.82, "mean_absolute_difference_as_percent_of_the_mean_size": 24.1, "mean_absolute_difference_in_changes_between_members_as_percent_of_their_mean_size": 15.3}, "r²SCAN-D4 against ωB97M-V": {"on_each_member's_sign": {"agree": 7, "disagree": 0, "too_close_to_tell": 1}, "on_each_pair's_order": {"agree": 26, "disagree": 2}, "mean_difference": 11.3, "mean_absolute_difference_as_percent_of_the_mean_size": 34.6, "mean_absolute_difference_in_changes_between_members_as_percent_of_their_mean_size": 25.3}, "PW6B95-D3(BJ) against ωB97M-V": {"on_each_member's_sign": {"agree": 6, "disagree": 1}, "on_each_pair's_order": {"agree": 19, "disagree": 1, "too_close_to_tell": 1}, "mean_difference": 14.4, "mean_absolute_difference_as_percent_of_the_mean_size": 39.3, "mean_absolute_difference_in_changes_between_members_as_percent_of_their_mean_size": 19.5}}}, {"quantity": "the enthalpy of the fastest path's highest saddle over the free reactants at 298 K, in kJ/mol", "methods_and_checks": ["Single points in def2-TZVPD in PySCF, on ωB97X-D3(BJ) structures (or in a few cases ωB97X-V's) that the learned potential OrbMol-v2 proposed, with harmonic thermal terms. Each is one reaction of free molecules in the gas, which was listed by rule, and the pair may react faster in another way. Against measurements on small molecules, ωB97M-V missed three of our five marks. Its reaction enthalpies are off by 7 kJ/mol on average (8%) in 27 cases with no transition metal, which passed, and by 20 (24%) in 14 with one, which missed. Its 16 rates of abstraction are off threefold on average, which passed. Its 12 other rates are off twentyfold, and their changes between like cases by 106%, which missed. The worst are its only two of transition metals: Ti(NMe2)4 with NH3 is ten million times too slow, for no known reason, and Fe(CO)4 with H2, which changes spin, 20,000 times too fast. Its 20 activation energies are off by 7 kJ/mol (42%), which missed. In that order CCSD(T), which lacks that Ti case, is off by 6%, 16%, elevenfold, eightfold and 21%. Four more cases have no calculated rate. Nearly all the rates are of silanes and germanes, and none is of Mo, W, Ru, Rh or Ir, nor of an exchange between centres, a silylation, an addition to an oxo or a transfer of O."], "members": [{"member": "HfI4 + SiH(CH3)3 → HfHI3 + SiI(CH3)3", "ωB97M-V": 90.2, "PW6B95-D3(BJ)": 81.6, "PBE0-D3(BJ)": 79.4, "r²SCAN-D4": 95.7}, {"member": "MoI4 + SiH(CH3)3 → MoHI3 + SiI(CH3)3 (MoI4 as a triplet) (MoHI3 as a triplet)", "ωB97M-V": 68.4, "PW6B95-D3(BJ)": 60.6, "PBE0-D3(BJ)": 58.4, "r²SCAN-D4": 79.3}, {"member": "MoO2I2 + SiH(CH3)3 → MoH(O)2I + SiI(CH3)3", "ωB97M-V": 78.8, "PW6B95-D3(BJ)": 74.9, "PBE0-D3(BJ)": 69.3, "r²SCAN-D4": 83.1}, {"member": "NbI5 + SiH(CH3)3 → NbHI4 + SiI(CH3)3", "ωB97M-V": 25.8, "PW6B95-D3(BJ)": 24.6, "PBE0-D3(BJ)": 20.9, "r²SCAN-D4": 41.2}, {"member": "SiH2I2 + SiH(CH3)3 → SiH3I + SiI(CH3)3", "note": "Its own record has doubts.", "ωB97M-V": 132.9, "PW6B95-D3(BJ)": 124.3, "PBE0-D3(BJ)": 119.6, "r²SCAN-D4": 126.1}, {"member": "TaI5 + SiH(CH3)3 → TaHI4 + SiI(CH3)3", "ωB97M-V": 34.2, "PW6B95-D3(BJ)": 31.9, "PBE0-D3(BJ)": 30.2, "r²SCAN-D4": 49.8}, {"member": "TiI4 + SiH(CH3)3 → TiHI3 + SiI(CH3)3", "note": "Its own record has doubts.", "ωB97M-V": 85.5, "PBE0-D3(BJ)": 73.6, "r²SCAN-D4": 93.4}], "agreement": {"margin": 4.0, "all methods": {"on_each_member's_sign": {"agree": 7, "disagree": 0}, "on_each_pair's_order": {"agree": 19, "disagree": 0, "too_close_to_tell": 2}}, "PBE0-D3(BJ) against ωB97M-V": {"on_each_member's_sign": {"agree": 7, "disagree": 0}, "on_each_pair's_order": {"agree": 21, "disagree": 0}, "mean_difference": -9.2, "mean_absolute_difference_as_percent_of_the_mean_size": 12.5, "mean_absolute_difference_in_changes_between_members_as_percent_of_their_mean_size": 9.6}, "r²SCAN-D4 against ωB97M-V": {"on_each_member's_sign": {"agree": 7, "disagree": 0}, "on_each_pair's_order": {"agree": 19, "disagree": 0, "too_close_to_tell": 2}, "mean_difference": 7.54, "mean_absolute_difference_as_percent_of_the_mean_size": 12.9, "mean_absolute_difference_in_changes_between_members_as_percent_of_their_mean_size": 21.0}, "PW6B95-D3(BJ) against ωB97M-V": {"on_each_member's_sign": {"agree": 6, "disagree": 0}, "on_each_pair's_order": {"agree": 15, "disagree": 0}, "mean_difference": -5.4, "mean_absolute_difference_as_percent_of_the_mean_size": 7.5, "mean_absolute_difference_in_changes_between_members_as_percent_of_their_mean_size": 8.4}}}]}